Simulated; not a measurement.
{"material": "Pca2₁ Bi₂MoO₆(100) on P-4m2 AlGaAs₂(112) [zincblende (110)]", "family": "junctions of semiconductors and insulators", "design": {"substrate": "AlGaAs2", "film": "Bi2MoO6", "fit": 1}, "method": "One abrupt interface between two stoichiometric slabs in vacuum, at 0 K, with the film strained to the substrate. Indices are on the axes of each space group's standard setting. Each crystal was relaxed beforehand in r²SCAN+rVV10 in VASP. The learned potential PET-MAD ranked its faces and endings, and with D3 chose the arrangement, and but for magnetic metals and some other magnets set the film's thinning and inner displacements and each slab's far face, which DFT holds as they are. r²SCAN+rVV10 in our DFT code (PAW, 480 eV, dipole correction) relaxed up to 6 Å on each side of the interface, and the same atoms of each slab alone, for up to three pairs of endings. The values are those of the pair with the highest work of separation less the cost of its two cuts, which is the potential's less what the bare slabs gain in DFT. Band edges are those of the unstrained bulk crystals in HSE06, plus any spin–orbit shift from r²SCAN in VASP, lined up by the atoms' potentials in each slab's middle, and followed to the interface along any field there.", "check_against_measurements": {"summary": "The valence offsets were compared with published measurements on 103 pairs, whatever face was measured, and the conduction offsets on 40, many of them derived from measured gaps. They were 0.91 and 0.93 eV off (root mean square). Half of the valence offsets were within 0.38 eV, but 19 missed by over 1 eV, and the worst by 3.9 eV. Sorted afterwards, those with a face that is said to be made neutral by a partly filled plane, or with a warning of a field, did no better than predicting no change, and those with a gap of over 6 eV were about 1.2 eV off. The work and the dipole are unchecked. About a fifth of the library was added after this comparison: most of its magnets, ordered alloys and semimetals, every crystal of over 24 atoms, and those with Pr, Nd or a noble gas.", "properties": {"valence offset": {"bar": "missed, with a mean error in a change of 0.92 eV, against a bar of 0.35 and 1.76 for predicting no change", "least_change_taken_as_resolved": "0.95 eV"}, "conduction offset": {"bar": "missed, with a mean error in a change of 0.70 eV, against a bar of 0.35 and 1.42 for predicting no change", "least_change_taken_as_resolved": "0.95 eV"}}}, "warnings": ["AlGaAs₂ is a small ordered cell, which stands for a crystal whose mixed atoms are usually disordered. Its gap and band edges may differ from a random one's by a few tenths of an eV.", "Only those faces of Bi₂MoO₆ that have small cells were tried, so it may have one of lower energy.", "Nothing tests how far the two crystals would react in time, or whether this interface could be grown. Other faces, endings or oxygen contents can give very different values."], "caution": "Some of these results are doubtful; see the notes after them.", "substrate": {"formula": "AlGaAs2", "space_group": "P-4m2", "lattice_lengths_A": [3.996, 3.996, 5.672], "face": "(112)", "cells_in_the_ending": 1, "outer_planes_before_relaxing": "AlGaAs₂, AlGaAs₂ at 2.0 Å", "on_the_relaxed_bare_face": "each element's outermost atom lies at a depth of 0.0 Å for As, 0.7 Å for Ga and 0.7 Å for Al", "hse06_gap_eV": 1.75, "r2scan_rvv10_gap_without_spin_orbit_coupling_eV": 1.46, "spin_orbit_coupling_included": true, "bare_ionisation_energy_eV": 5.47, "bare_electron_affinity_eV": 3.72}, "film": {"formula": "Bi2MoO6", "space_group": "Pca2_1", "lattice_lengths_A": [5.474, 16.184, 5.473], "face": "(100)", "cells_in_the_ending": 1, "outer_planes_before_relaxing": "O₃, O at 0.6 Å, Bi₂O₂ at 1.4 Å, Bi₂Mo₂ at 1.7 Å (the cut goes through a plane of O₆, and leaves it partly filled, with O₃)", "on_the_relaxed_bare_face": "each element's outermost atom lies at a depth of 0.0 Å for O, 0.8 Å for Bi and 1.1 Å for Mo", "note": "The lattice lengths are the unstrained crystal's, and the bare levels the strained film's.", "hse06_gap_eV": 3.05, "r2scan_rvv10_gap_without_spin_orbit_coupling_eV": 2.25, "spin_orbit_coupling_included": true, "bare_ionisation_energy_eV": 7.78, "bare_electron_affinity_eV": 4.74}, "fit": "1 cell of Bi₂MoO₆(100) on 2 of AlGaAs₂(112), with [001] along [1-10], in 90.5 Å² and 214 atoms; the film is strained by +3.2% and −1.1% in the plane and +0.5% along its normal", "values": {"valence_offset_eV": -2.73, "conduction_offset_eV": -1.43, "work_of_separation_J_per_m2": 1.14, "shortest_distance_across_A": 1.79, "interface_dipole_eV": -0.41, "alignment": "staggered (type II), with the lower conduction edge in Bi₂MoO₆ and the higher valence edge in AlGaAs₂"}, "standard_errors": {"work_of_separation_J_per_m2": 0.01, "valence_offset_eV": 0.21, "conduction_offset_eV": 0.21, "interface_dipole_eV": 0.24, "shortest_distance_across_A": 0.02}, "definitions": {"valence_offset_eV": "The film's valence edge less the substrate's.", "conduction_offset_eV": "The film's conduction edge less the substrate's.", "work_of_separation_J_per_m2": "The energy to part the interface into two relaxed slabs, with the film still strained.", "shortest_distance_across_A": "The shortest distance between an atom of the substrate and one of the film.", "interface_dipole_eV": "How far joining raises the film's levels against the substrate's, from where a common vacuum level puts them.", "standard_errors": "Rough allowances for tied endings, a field in a slab, charge in r²SCAN's bands or a semimetal's gap on the k-mesh. They aren't statistical, and leave out the method's own error."}, "search": ["the learned potential PET-MAD, with D3's dispersion, relaxed 96 placings of 3 pairs of endings, and has a work of separation of 1.16 J/m² for this one", "AlGaAs₂ ends, before relaxing and in one cell of its face, in AlGaAs₂, AlGaAs₂ at 2.0 Å", "Bi₂MoO₆ ends, before relaxing and in one cell of its face, in O₃, O at 0.6 Å, Bi₂O₂ at 1.4 Å, Bi₂Mo₂ at 1.7 Å (the cut goes through a plane of O₆, and leaves it partly filled, with O₃)", "AlGaAs₂'s indices are on its ordered cell's axes, and its (112) is the (110) face of its parent zincblende"], "other_endings": ["in the same DFT with Bi₂MoO₆ ending in another arrangement of the same planes, which ranks 0.01 J/m² behind: valence offset −2.88 eV, conduction offset −1.59 eV, dipole −0.66 eV and work of separation 1.12 J/m², with a bare ionisation energy of 7.69 eV for Bi₂MoO₆ and O–Al nearest across (its joined cell's furthest atom, of O, moved 2.07 Å; less sure, for charge in r²SCAN's own bands and a rearranged joined cell)", "in the same DFT with Bi₂MoO₆ ending in O, BiO at 0.8 Å, BiMoO at 1.2 Å, O₅ at 2.4 Å (the cut goes through a plane of O₄, and leaves it partly filled, with O), which ranks 0.52 J/m² behind: valence offset −1.73 eV, conduction offset −0.43 eV, dipole −0.36 eV and work of separation 0.51 J/m², with a bare ionisation energy of 6.83 eV for Bi₂MoO₆ and O–Al nearest across (its joined cell's furthest atom, of O, moved 0.97 Å)", "another pair of endings ties with the first, in this ranking or in the potential's alone, so its values could have come first"], "bonding": "shortest distance across 1.79 Å (O–Al, the film's atom first); contacts within 1.17 times their covalent radii and 0.7 Å of both atoms' shortest: O–Al 2.2 per nm² at 1.79–1.80 Å, O–Ga 2.2 per nm² at 1.95–2.06 Å, Bi–As 2.2 per nm² at 2.80–2.97 Å", "structure": {"cell_A": [[5.651, 0.0, 0.0], [0.0, 16.013, 0.0], [0.0, 0.0, 56.0]], "symbols": "As Ga Al As As Ga Al As As Ga Al As As Ga Al As As Ga Al As As Ga Al As As Ga Al As As Ga Al As As Ga Al As As Ga Al As As Ga Al As As Ga Al As As Ga Al As As Ga Al As As Ga Al As As Ga Al As As Ga Al As As Ga Al As As Ga Al As As Ga Al As As Ga Al As As Ga Al As O O O O O O Bi Bi Mo Mo Bi Bi O O O O O O O O O O O O Bi Bi Mo Mo Bi Bi O O O O O O O O O O O O Bi Bi Mo Mo Bi Bi O O O O O O O O O O O O Bi Bi Mo Mo Bi Bi O O O O O O O O O O O O Bi Bi Mo Mo Bi Bi O O O O O O O O O O O O Bi Bi Mo Mo Bi Bi O O O O O O O O O O O O Bi Bi Mo Mo Bi Bi O O O O O O", "substrate_atoms": 88, "positions_from_the_learned_potential_A": [[4.04, 1.96, 7.55], [5.23, 3.95, 8.23], [5.23, 7.97, 8.22], [4.07, 5.96, 7.56], [1.42, 7.96, 9.79], [2.84, 1.95, 9.71], [2.84, 5.96, 9.68], [1.42, 3.96, 9.81], [4.21, 5.95, 11.76], [5.63, 7.95, 11.8], [5.64, 3.96, 11.8], [4.22, 1.96, 11.77], [1.41, 3.95, 13.78], [2.83, 5.95, 13.78], [2.83, 1.95, 13.78], [1.41, 7.96, 13.79], [4.24, 1.96, 15.78], [0.0, 3.96, 15.79], [0.0, 7.96, 15.79], [4.24, 5.96, 15.79], [1.41, 7.97, 17.78], [2.83, 1.96, 17.79], [2.83, 5.97, 17.79], [1.41, 3.97, 17.79], [4.24, 5.97, 19.79], [0.0, 7.98, 19.79], [0.0, 3.97, 19.79], [4.24, 1.97, 19.79], [1.41, 3.98, 21.79], [2.83, 5.98, 21.79], [2.83, 1.98, 21.79], [1.41, 7.99, 21.79], [4.22, 1.96, 23.78], [5.6, 3.97, 23.77], [0.01, 7.98, 23.81], [4.22, 6.0, 23.79], [1.36, 7.98, 25.85], [2.85, 2.03, 25.83], [2.72, 5.97, 25.74], [1.36, 3.97, 25.73], [3.94, 5.86, 27.78], [5.49, 0.1, 27.58], [5.57, 4.03, 27.69], [4.1, 2.05, 27.91], [4.04, 9.97, 7.55], [5.23, 11.96, 8.23], [5.23, 15.98, 8.22], [4.07, 13.96, 7.56], [1.42, 15.96, 9.79], [2.84, 9.96, 9.71], [2.84, 13.97, 9.68], [1.42, 11.97, 9.81], [4.21, 13.96, 11.76], [5.63, 15.96, 11.8], [5.64, 11.97, 11.8], [4.22, 9.97, 11.77], [1.41, 11.96, 13.78], [2.83, 13.96, 13.78], [2.83, 9.96, 13.78], [1.41, 15.96, 13.79], [4.24, 9.96, 15.78], [0.0, 11.97, 15.79], [0.0, 15.97, 15.79], [4.24, 13.97, 15.79], [1.41, 15.97, 17.78], [2.83, 9.97, 17.79], [2.83, 13.97, 17.79], [1.41, 11.98, 17.79], [4.24, 13.98, 19.79], [5.65, 15.98, 19.79], [0.0, 11.98, 19.79], [4.24, 9.98, 19.79], [1.41, 11.99, 21.79], [2.83, 13.99, 21.79], [2.83, 9.99, 21.79], [1.41, 15.99, 21.79], [4.24, 9.96, 23.77], [5.64, 11.98, 23.8], [0.02, 15.99, 23.8], [4.24, 14.0, 23.81], [1.47, 0.01, 25.76], [2.9, 9.95, 25.83], [2.82, 13.98, 25.84], [1.51, 11.95, 25.72], [4.37, 13.91, 27.71], [5.28, 7.9, 27.65], [0.13, 11.94, 27.69], [4.17, 10.11, 27.88], [3.53, 8.16, 48.42], [3.03, 4.27, 48.44], [0.14, 12.27, 48.45], [0.55, 0.06, 48.06], [2.94, 1.5, 48.03], [0.34, 9.45, 47.89], [4.41, 3.03, 47.62], [1.64, 11.14, 47.67], [4.76, 8.29, 47.23], [1.99, 0.23, 47.15], [5.06, 13.6, 46.92], [2.22, 5.56, 46.94], [2.61, 14.57, 47.01], [5.27, 6.6, 46.93], [3.89, 8.95, 45.82], [4.2, 0.68, 45.87], [3.73, 4.19, 45.88], [0.97, 12.2, 45.89], [3.82, 12.25, 45.74], [0.95, 4.24, 45.79], [1.41, 0.8, 45.56], [1.05, 8.58, 45.44], [2.85, 6.59, 44.88], [0.07, 14.61, 44.86], [5.0, 5.45, 44.55], [2.24, 13.42, 44.51], [5.12, 0.32, 44.43], [2.34, 8.31, 44.32], [4.93, 10.96, 44.28], [2.08, 3.0, 44.26], [2.8, 10.07, 43.88], [5.56, 2.04, 43.91], [3.83, 15.93, 43.29], [4.29, 7.95, 43.21], [3.79, 4.32, 43.1], [1.02, 12.3, 43.1], [3.84, 12.32, 42.95], [0.94, 4.3, 42.95], [1.45, 7.97, 42.82], [0.95, 15.97, 42.7], [2.76, 1.99, 42.06], [0.02, 10.03, 41.99], [4.98, 3.04, 41.77], [2.21, 11.05, 41.76], [5.12, 8.29, 41.69], [2.3, 0.27, 41.6], [5.04, 13.54, 41.53], [2.15, 5.53, 41.51], [2.85, 14.55, 41.3], [5.58, 6.57, 41.22], [3.78, 8.61, 40.58], [4.29, 0.6, 40.47], [3.77, 4.26, 40.33], [1.02, 12.26, 40.33], [3.85, 12.27, 40.21], [0.94, 4.26, 40.21], [1.46, 0.59, 40.07], [0.95, 8.61, 39.95], [2.76, 6.57, 39.3], [0.03, 14.56, 39.24], [4.98, 5.52, 39.01], [2.21, 13.53, 39.01], [5.12, 0.28, 38.94], [2.29, 8.29, 38.84], [5.04, 11.05, 38.77], [2.16, 3.05, 38.77], [2.85, 10.03, 38.54], [5.58, 2.0, 38.48], [3.78, 15.98, 37.84], [4.28, 7.97, 37.71], [3.76, 4.31, 37.57], [1.02, 12.32, 37.58], [3.84, 12.32, 37.45], [0.94, 4.3, 37.45], [1.45, 7.97, 37.31], [0.95, 15.97, 37.2], [2.76, 1.99, 36.56], [0.02, 10.03, 36.49], [4.98, 3.04, 36.27], [2.21, 11.05, 36.25], [5.12, 8.29, 36.18], [2.3, 0.27, 36.1], [5.04, 13.54, 36.02], [2.15, 5.53, 36.01], [2.85, 14.55, 35.8], [5.58, 6.57, 35.72], [3.78, 8.61, 35.08], [4.29, 0.6, 34.97], [3.75, 4.19, 34.76], [1.0, 12.27, 34.8], [3.82, 12.32, 34.58], [0.97, 4.2, 34.71], [1.48, 0.63, 34.55], [1.04, 8.66, 34.42], [2.81, 6.51, 33.89], [5.61, 14.53, 33.84], [4.95, 5.54, 33.56], [2.12, 13.62, 33.54], [5.17, 0.29, 33.48], [2.37, 8.23, 33.36], [5.03, 11.15, 33.19], [2.09, 3.03, 33.28], [2.96, 9.9, 32.79], [0.04, 2.05, 32.95], [3.85, 0.14, 32.38], [4.54, 7.68, 32.43], [3.85, 4.57, 31.57], [1.05, 12.34, 32.02], [3.9, 12.3, 31.55], [1.01, 4.37, 31.91], [1.52, 7.71, 31.9], [1.05, 15.68, 31.91], [2.43, 2.0, 30.9], [0.0, 9.96, 30.99], [5.21, 3.09, 30.8], [2.19, 11.02, 30.63], [5.07, 8.29, 30.82], [2.04, 0.31, 30.56], [5.2, 13.65, 30.44], [2.17, 5.59, 30.3], [3.28, 15.18, 30.14], [0.38, 7.41, 29.53], [3.51, 8.31, 30.09], [0.89, 12.22, 29.28], [0.78, 4.21, 29.25], [0.86, 0.24, 29.22]], "relaxed_positions_A": [[4.04, 1.96, 7.55], [5.23, 3.95, 8.23], [5.23, 7.97, 8.22], [4.07, 5.96, 7.56], [1.42, 7.96, 9.79], [2.84, 1.95, 9.71], [2.84, 5.96, 9.68], [1.42, 3.96, 9.81], [4.21, 5.95, 11.76], [5.63, 7.95, 11.8], [5.64, 3.96, 11.8], [4.22, 1.96, 11.77], [1.41, 3.95, 13.78], [2.83, 5.95, 13.78], [2.83, 1.95, 13.78], [1.41, 7.96, 13.79], [4.24, 1.96, 15.78], [0.0, 3.96, 15.79], [0.0, 7.96, 15.79], [4.24, 5.96, 15.79], [1.41, 7.97, 17.78], [2.83, 1.96, 17.79], [2.83, 5.97, 17.79], [1.41, 3.97, 17.79], [4.24, 5.97, 19.79], [0.0, 7.98, 19.79], [0.0, 3.97, 19.79], [4.24, 1.97, 19.79], [1.41, 3.98, 21.79], [2.83, 5.98, 21.79], [2.83, 1.98, 21.79], [1.41, 7.99, 21.79], [4.22, 1.96, 23.79], [5.6, 3.97, 23.75], [0.01, 7.98, 23.81], [4.22, 6.0, 23.8], [1.35, 8.0, 25.87], [2.85, 2.04, 25.83], [2.69, 5.97, 25.73], [1.35, 3.97, 25.73], [3.95, 5.85, 27.78], [5.5, 0.12, 27.59], [5.57, 4.0, 27.69], [4.08, 2.04, 27.93], [4.04, 9.97, 7.55], [5.23, 11.96, 8.23], [5.23, 15.98, 8.22], [4.07, 13.96, 7.56], [1.42, 15.96, 9.79], [2.84, 9.96, 9.71], [2.84, 13.97, 9.68], [1.42, 11.97, 9.81], [4.21, 13.96, 11.76], [5.63, 15.96, 11.8], [5.64, 11.97, 11.8], [4.22, 9.97, 11.77], [1.41, 11.96, 13.78], [2.83, 13.96, 13.78], [2.83, 9.96, 13.78], [1.41, 15.96, 13.79], [4.24, 9.96, 15.78], [0.0, 11.97, 15.79], [0.0, 15.97, 15.79], [4.24, 13.97, 15.79], [1.41, 15.97, 17.78], [2.83, 9.97, 17.79], [2.83, 13.97, 17.79], [1.41, 11.98, 17.79], [4.24, 13.98, 19.79], [5.65, 15.98, 19.79], [0.0, 11.98, 19.79], [4.24, 9.98, 19.79], [1.41, 11.99, 21.79], [2.83, 13.99, 21.79], [2.83, 9.99, 21.79], [1.41, 15.99, 21.79], [4.25, 9.96, 23.77], [5.65, 11.98, 23.79], [0.02, 15.99, 23.8], [4.25, 14.0, 23.82], [1.47, 0.01, 25.78], [2.92, 9.96, 25.83], [2.81, 13.97, 25.82], [1.51, 11.93, 25.71], [4.41, 13.9, 27.68], [5.3, 7.91, 27.7], [0.15, 11.91, 27.69], [4.17, 10.1, 27.91], [3.57, 8.16, 48.4], [3.07, 4.27, 48.43], [0.19, 12.27, 48.44], [0.59, 0.06, 48.05], [2.98, 1.49, 48.02], [0.38, 9.45, 47.87], [4.45, 3.02, 47.6], [1.68, 11.14, 47.65], [4.8, 8.28, 47.22], [2.03, 0.23, 47.13], [5.1, 13.59, 46.9], [2.26, 5.56, 46.92], [2.65, 14.57, 46.99], [5.31, 6.6, 46.92], [3.94, 8.95, 45.8], [4.25, 0.68, 45.86], [3.77, 4.19, 45.86], [1.01, 12.2, 45.87], [3.87, 12.25, 45.72], [0.99, 4.24, 45.78], [1.45, 0.8, 45.54], [1.09, 8.58, 45.42], [2.89, 6.59, 44.87], [0.11, 14.61, 44.85], [5.04, 5.45, 44.54], [2.28, 13.42, 44.5], [5.16, 0.31, 44.42], [2.38, 8.31, 44.31], [4.97, 10.96, 44.26], [2.12, 2.99, 44.25], [2.85, 10.07, 43.87], [5.6, 2.04, 43.9], [3.88, 15.92, 43.27], [4.33, 7.95, 43.19], [3.83, 4.31, 43.09], [1.06, 12.3, 43.09], [3.88, 12.31, 42.93], [0.99, 4.3, 42.94], [1.5, 7.97, 42.8], [1.0, 15.97, 42.69], [2.8, 1.99, 42.05], [0.06, 10.02, 41.97], [5.02, 3.04, 41.76], [2.26, 11.04, 41.74], [5.16, 8.29, 41.67], [2.34, 0.27, 41.59], [5.08, 13.53, 41.51], [2.19, 5.52, 41.5], [2.89, 14.55, 41.28], [5.62, 6.57, 41.21], [3.82, 8.61, 40.56], [4.33, 0.59, 40.45], [3.81, 4.26, 40.31], [1.06, 12.26, 40.31], [3.89, 12.27, 40.19], [0.98, 4.26, 40.19], [1.5, 0.59, 40.05], [1.0, 8.61, 39.93], [2.8, 6.57, 39.29], [0.07, 14.55, 39.23], [5.02, 5.52, 39.0], [2.25, 13.53, 38.99], [5.16, 0.27, 38.92], [2.33, 8.29, 38.83], [5.08, 11.05, 38.76], [2.2, 3.04, 38.75], [2.89, 10.03, 38.52], [5.62, 2.0, 38.46], [3.82, 15.97, 37.82], [4.32, 7.97, 37.7], [3.8, 4.3, 37.56], [1.06, 12.31, 37.56], [3.88, 12.31, 37.43], [0.99, 4.3, 37.43], [1.5, 7.97, 37.3], [1.0, 15.97, 37.19], [2.8, 1.99, 36.55], [0.06, 10.02, 36.47], [5.02, 3.04, 36.25], [2.26, 11.04, 36.24], [5.16, 8.29, 36.17], [2.34, 0.27, 36.08], [5.08, 13.53, 36.01], [2.19, 5.52, 36.0], [2.89, 14.55, 35.78], [5.62, 6.57, 35.71], [3.82, 8.61, 35.06], [4.33, 0.59, 34.95], [3.78, 4.2, 34.78], [1.03, 12.26, 34.82], [3.85, 12.3, 34.59], [1.0, 4.2, 34.73], [1.51, 0.6, 34.55], [1.08, 8.66, 34.46], [2.79, 6.5, 33.85], [5.64, 14.51, 33.83], [4.98, 5.53, 33.5], [2.12, 13.58, 33.49], [5.2, 0.28, 33.45], [2.37, 8.23, 33.34], [5.02, 11.12, 33.16], [2.12, 3.06, 33.24], [2.97, 9.9, 32.82], [0.08, 2.03, 32.96], [3.85, 0.14, 32.38], [4.54, 7.71, 32.46], [3.88, 4.59, 31.58], [1.06, 12.3, 32.04], [3.86, 12.29, 31.55], [1.0, 4.38, 31.95], [1.44, 7.8, 31.9], [1.07, 15.69, 31.91], [2.39, 2.04, 30.91], [-0.12, 9.98, 30.94], [5.26, 3.12, 30.79], [2.19, 11.01, 30.6], [5.09, 8.26, 30.83], [2.05, 0.33, 30.57], [5.13, 13.66, 30.38], [2.22, 5.69, 30.18], [3.3, 15.2, 30.12], [0.45, 7.4, 29.53], [3.54, 8.14, 30.09], [0.92, 12.22, 29.28], [0.79, 4.25, 29.24], [0.86, 0.26, 29.25]], "largest_force_eV_per_A": 0.048}, "notes_on_the_results": {"warnings": ["Bi₂MoO₆'s bare levels, and so the dipole, are those of its partly filled plane, and may be far from a real surface's. So may the line-up, where the crystals hardly bond.", "In r²SCAN's narrower gaps the two crystals' bands overlap, so charge that passes between them may make the offsets too small.", "The joined cell has rearranged, moving an atom of O in Bi₂MoO₆ by 2.7 Å, and another search could end elsewhere.", "Alone, the slab of Bi₂MoO₆ has rearranged, moving an atom of O by 2.5 Å, much as in the joined cell. Its bare levels are that slab's, and the work is measured against it."]}, "run_times": ["structure search with the learned potential PET-MAD and D3 (214 atoms): 1,293 s on 16 vCPUs (AMD EPYC).", "r²SCAN+rVV10 potentials and edges of a bulk crystal in our DFT code, 2 runs (4 to 36 atoms): 7 to 11 s each on 16 vCPUs (AMD EPYC, Intel Xeon).", "HSE06 band edges of a bulk crystal in our DFT code (4 atoms): 9 s on 16 vCPUs (AMD EPYC).", "HSE06 band edges of a bulk crystal in our DFT code (36 atoms): 47 s on 60 vCPUs (AMD EPYC).", "r²SCAN+rVV10 relaxation of a slab in our DFT code, 7 runs (88 to 214 atoms): 179 to 3,440 s each on 16 vCPUs (Intel Xeon).", "r²SCAN+rVV10 single point of a slab in our DFT code, 7 runs (88 to 214 atoms): 68 to 692 s each on 16 vCPUs (AMD EPYC, Intel Xeon)."]}